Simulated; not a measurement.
{"formula": "Ba2PtP3", "space_group": "P2_1/c", "property": "plasma frequency and Fermi velocity", "method": {"name": "r²SCAN+rVV10", "program": "The DFT code and BoltzTraP2 26.3.1", "known_error": "In our tests on 28 metals, its plasma frequencies missed the measured ones by 13% in the median and were mostly too high, most of all in the magnets Fe and FeSn, at 1.7 and 2.6 times the measured."}, "notes": ["BoltzTraP2 interpolated the bands from 5340 irreducible k-points. The sums over the Fermi surface are at 300 K, without spin–orbit coupling. The plasma frequency is Drude's, unscreened. All electrons are taken to have one mean free path λ, which isn't calculated. Correlations that make electrons heavier are left out."], "structure": {"cell": {"a": 6.476, "b": 7.157, "c": 12.878, "beta": 91.15}, "sites": [["Ba", "4e", 0.1202, 0.2459, 0.1631], ["Ba", "4e", 0.3314, 0.7481, 0.5601], ["Pt", "4e", 0.3843, 0.6031, 0.3067], ["P", "4e", 0.1862, 0.1064, 0.9036], ["P", "4e", 0.19, 0.0903, 0.404], ["P", "4e", 0.4064, 0.5752, 0.8036]], "relaxed_in": "r²SCAN+rVV10", "starting_structure": "a guess, made by putting other elements into another crystal's structure, and relaxing or resizing it with learned potentials"}, "values": {"plasma_frequency_eV": 1.9, "rms_fermi_velocity_1e5_m_per_s": 2.74, "resistivity_times_mean_free_path_1e-16_ohm_m2": 42.3, "lowest_plasma_frequency_eV": 1.2, "highest_plasma_frequency_eV": 2.46, "resistivity_times_mean_free_path_along_best_axis_1e-16_ohm_m2": 28.4, "resistivity_times_mean_free_path_along_worst_axis_1e-16_ohm_m2": 77.6}, "ground_state": {"method": "r²SCAN+rVV10", "program": "dft", "energy_above_hull_meV_per_atom": 13, "magnetic_order": "none"}, "notes_on_the_results": {"notes": ["The plasma frequency is 2.46 eV along b, 1.83 at 12° from [10−1] and 1.20 at 24° from [101], with a root mean square of 1.90. On their own k-mesh, these sums have 0.46 states per eV and atom at the Fermi level.", "The resistivity times λ is 28.4 × 10⁻¹⁶ Ω m² along b, 44.0 at 7° from [10−1] and 77.6 at 30° from [101], with a harmonic mean of 42.3."]}, "run_times": {"this_property": ["r²SCAN+rVV10 single point with band energies, 17 runs (24 atoms, 72 k-points): from 19 s (bands at 45 k-points) to 3.7 min (bands at 320 k-points) on 16 vCPUs, summing to 32 min.", "BoltzTraP2, band interpolation and Boltzmann transport, 5 runs (24 atoms): from 3 s (6 bands, 45 irreducible k-points) to 14 s (7 bands, 1,881 irreducible k-points) on 4 vCPUs (Intel Xeon), summing to 28 s.", "BoltzTraP2, band interpolation and Boltzmann transport (24 atoms, 7 bands, 5,340 irreducible k-points): 2.8 min on 32 vCPUs (AMD EPYC).", "Together these used 10 vCPU-hours."]}}